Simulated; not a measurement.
{"formula": "Ti4MoRh3", "space_group": "I4/mmm", "property": "plasma frequency and Fermi velocity", "method": {"name": "r²SCAN", "program": "The DFT code and BoltzTraP2 26.3.1", "known_error": "In our tests on 28 metals, its plasma frequencies missed the measured ones by 13% in the median and were mostly too high, most of all in the magnets Fe and FeSn, at 1.7 and 2.6 times the measured."}, "notes": ["BoltzTraP2 interpolated the bands from 380 irreducible k-points. The sums over the Fermi surface are at 300 K, without spin–orbit coupling. The plasma frequency is Drude's, unscreened. All electrons are taken to have one mean free path λ, which isn't calculated. Correlations that make electrons heavier are left out."], "structure": {"cell": {"a": 4.394, "c": 12.301}, "sites": [["Ti", "8g", 0, 0.5, 0.1239], ["Mo", "2a", 0, 0, 0], ["Rh", "2b", 0, 0, 0.5], ["Rh", "4e", 0, 0, 0.2526]], "relaxed_in": "r²SCAN", "starting_structure": "a guess, made by putting other elements into another crystal's structure, and relaxing or resizing it with learned potentials"}, "values": {"plasma_frequency_eV": 3.72, "rms_fermi_velocity_1e5_m_per_s": 3.77, "resistivity_times_mean_free_path_1e-16_ohm_m2": 14.2, "lowest_plasma_frequency_eV": 3.0, "highest_plasma_frequency_eV": 4.03, "resistivity_times_mean_free_path_along_best_axis_1e-16_ohm_m2": 12.0, "resistivity_times_mean_free_path_along_worst_axis_1e-16_ohm_m2": 22.0}, "ground_state": {"method": "r²SCAN", "program": "dft", "energy_above_hull_meV_per_atom": 0, "magnetic_order": "none"}, "notes_on_the_results": {"notes": ["The plasma frequency is 4.03 eV in the ab plane and 3.00 along c, with a root mean square of 3.72. On their own k-mesh, these sums have 0.55 states per eV and atom at the Fermi level.", "The resistivity times λ is 12.0 × 10⁻¹⁶ Ω m² in the ab plane and 22.0 along c, with a harmonic mean of 14.2."]}, "run_times": {"this_property": ["r²SCAN single point with band energies, 2 runs (8 atoms, 400 k-points): 16 s (bands at 87 k-points) and 32 s (bands at 161 k-points) on 4 vCPUs (AMD EPYC).", "r²SCAN single point with band energies, 3 runs (8 atoms, 400 k-points): from 8 s to 17 s (both of those: bands at 320 k-points) on 16 vCPUs (AMD EPYC), summing to 39 s.", "BoltzTraP2, band interpolation and Boltzmann transport, 3 runs (8 atoms, 7 bands): from 6 s (87 irreducible k-points) to 7 s (380 irreducible k-points) on 4 vCPUs (AMD EPYC), summing to 20 s.", "Together these used 15 vCPU-minutes."]}}